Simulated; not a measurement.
{"material": "I-4 ZnAl₂Te₄(100) on Fm-3m PbSe(100)", "family": "junctions of semiconductors and insulators", "design": {"substrate": "PbSe", "film": "ZnAl2Te4", "fit": 1}, "method": "One abrupt interface between two stoichiometric slabs in vacuum, at 0 K, with the film strained to the substrate. Indices are on the axes of each space group's standard setting. Each crystal was relaxed beforehand in r²SCAN+rVV10 in VASP. The learned potential PET-MAD ranked its faces and endings, and with D3 chose the arrangement, and but for magnetic metals and some other magnets set the film's thinning and inner displacements and each slab's far face, which DFT holds as they are. r²SCAN+rVV10 in our DFT code (PAW, 480 eV, dipole correction) relaxed up to 6 Å on each side of the interface, and the same atoms of each slab alone, for up to three pairs of endings. The values are those of the pair with the highest work of separation less the cost of its two cuts, which is the potential's less what the bare slabs gain in DFT. Band edges are those of the unstrained bulk crystals in HSE06, plus any spin–orbit shift, lined up by the atoms' potentials in each slab's middle, and followed to the interface along any field there. The spin–orbit shifts of PbSe are HSE06's own, on that build. They're how far the whole zone's edges move, against the mean potential, when the coupling is turned on. The spin–orbit shifts of ZnAl₂Te₄ are from r²SCAN in VASP.", "check_against_measurements": {"summary": "The valence offsets were compared with published measurements on 103 pairs, whatever face was measured, and the conduction offsets on 40, many of them derived from measured gaps. They were 0.91 and 0.93 eV off (root mean square). Half of the valence offsets were within 0.38 eV, but 19 missed by over 1 eV, and the worst by 3.9 eV. Sorted afterwards, those with a face that is said to be made neutral by a partly filled plane, or with a warning of a field, did no better than predicting no change, and those with a gap of over 6 eV were about 1.2 eV off. The work and the dipole are unchecked. About a fifth of the library was added after this comparison: most of its magnets, ordered alloys and semimetals, every crystal of over 24 atoms, and those with Pr, Nd or a noble gas.", "properties": {"valence offset": {"bar": "missed, with a mean error in a change of 0.92 eV, against a bar of 0.35 and 1.76 for predicting no change", "least_change_taken_as_resolved": "0.95 eV"}, "conduction offset": {"bar": "missed, with a mean error in a change of 0.70 eV, against a bar of 0.35 and 1.42 for predicting no change", "least_change_taken_as_resolved": "0.95 eV"}}}, "known_limit": "Our DFT code often warns that a k-mesh, which is shifted off Γ, lacks the crystal's symmetry. For 107 bulk crystals with that warning, the HSE06 gaps were within 0.1 eV of VASP's. Its effect on the slabs is untested.", "warnings": ["Nothing tests how far the two crystals would react in time, or whether this interface could be grown. Other faces, endings or oxygen contents can give very different values."], "caution": "Some of these results are doubtful; see the notes after them.", "substrate": {"formula": "PbSe", "space_group": "Fm-3m", "lattice_lengths_A": [6.145, 6.145, 6.145], "face": "(100)", "cells_in_the_ending": 1, "outer_planes_before_relaxing": "PbSe, PbSe at 3.1 Å", "on_the_relaxed_bare_face": "each element's outermost atom lies at a depth of 0.0 Å for Se and 0.1 Å for Pb", "hse06_gap_eV": 0.15, "r2scan_rvv10_gap_without_spin_orbit_coupling_eV": 0.57, "spin_orbit_coupling_included": true, "bare_ionisation_energy_eV": 4.52, "bare_electron_affinity_eV": 4.36}, "film": {"formula": "ZnAl2Te4", "space_group": "I-4", "lattice_lengths_A": [6.006, 6.006, 11.836], "face": "(100)", "cells_in_the_ending": 1, "outer_planes_before_relaxing": "Te₂, ZnAl₂ at 1.6 Å (the cut goes through a plane of Te₄, and leaves it partly filled, with Te₂)", "on_the_relaxed_bare_face": "each element's outermost atom lies at a depth of 0.0 Å for Te, 1.5 Å for Al and 2.0 Å for Zn", "note": "The lattice lengths are the unstrained crystal's, and the bare levels the strained film's.", "hse06_gap_eV": 2.2, "r2scan_rvv10_gap_without_spin_orbit_coupling_eV": 2.06, "spin_orbit_coupling_included": true, "bare_ionisation_energy_eV": 6.13, "bare_electron_affinity_eV": 3.93}, "fit": "1 cell of ZnAl₂Te₄(100) on 4 of PbSe(100), with [010] along [001], in 75.5 Å² and 106 atoms; the film is strained by +3.8% and +2.3% in the plane and −3.0% along its normal", "values": {"valence_offset_eV": -1.78, "conduction_offset_eV": 0.27, "work_of_separation_J_per_m2": 0.23, "shortest_distance_across_A": 3.62, "interface_dipole_eV": -0.17, "alignment": "straddling (type I), with the lower conduction edge in PbSe and the higher valence edge in PbSe"}, "standard_errors": {}, "definitions": {"valence_offset_eV": "The film's valence edge less the substrate's.", "conduction_offset_eV": "The film's conduction edge less the substrate's.", "work_of_separation_J_per_m2": "The energy to part the interface into two relaxed slabs, with the film still strained.", "shortest_distance_across_A": "The shortest distance between an atom of the substrate and one of the film.", "interface_dipole_eV": "How far joining raises the film's levels against the substrate's, from where a common vacuum level puts them."}, "search": ["the learned potential PET-MAD, with D3's dispersion, relaxed 32 placings, and has a work of separation of 0.28 J/m² for this one", "PbSe ends, before relaxing and in one cell of its face, in PbSe, PbSe at 3.1 Å", "ZnAl₂Te₄ ends, before relaxing and in one cell of its face, in Te₂, ZnAl₂ at 1.6 Å (the cut goes through a plane of Te₄, and leaves it partly filled, with Te₂)"], "other_endings": [], "bonding": "shortest distance across 3.62 Å (Te–Pb, the film's atom first); contacts within 1.17 times their covalent radii and 0.7 Å of both atoms' shortest: none", "structure": {"cell_A": [[4.345, 4.345, 0.0], [-8.69, 8.69, 0.0], [0.0, 0.0, 56.0]], "symbols": "Pb Se Pb Se Pb Se Pb Se Pb Se Pb Se Pb Se Pb Se Pb Se Pb Se Pb Se Pb Se Pb Se Pb Se Pb Se Pb Se Pb Se Pb Se Pb Se Pb Se Pb Se Pb Se Pb Se Pb Se Pb Se Pb Se Pb Se Pb Se Pb Se Pb Se Pb Se Pb Se Te Te Zn Al Al Te Te Te Te Zn Al Al Te Te Te Te Zn Al Al Te Te Te Te Zn Al Al Te Te Te Te Zn Al Al Te Te Te Te Zn Al Al Te Te", "substrate_atoms": 64, "positions_from_the_learned_potential_A": [[-2.18, 6.52, 6.9], [-0.0, 8.68, 6.88], [-0.0, 8.69, 9.77], [-2.18, 6.51, 9.78], [-2.17, 6.52, 12.98], [-4.35, 4.35, 12.98], [-4.35, 4.35, 16.06], [-2.17, 6.52, 16.06], [-2.17, 6.52, 19.13], [-4.35, 4.35, 19.13], [-4.35, 4.35, 22.2], [-2.17, 6.52, 22.2], [-2.14, 6.51, 25.4], [-4.34, 4.36, 25.39], [-4.28, 4.36, 28.36], [-2.15, 6.56, 28.27], [-2.18, 10.86, 6.9], [-4.35, 8.68, 6.88], [-4.35, 8.69, 9.77], [-2.18, 10.86, 9.78], [-6.52, 6.52, 12.98], [-4.35, 8.69, 12.98], [-4.35, 8.69, 16.06], [-6.52, 6.52, 16.06], [-6.52, 6.52, 19.13], [-4.35, 8.69, 19.13], [-4.35, 8.69, 22.2], [-6.52, 6.52, 22.2], [-2.17, 10.85, 25.43], [-4.36, 8.69, 25.38], [-4.34, 8.68, 28.26], [-2.18, 10.86, 28.33], [2.17, 2.17, 6.9], [-4.35, 13.03, 6.88], [4.34, 4.34, 9.77], [2.17, 2.17, 9.78], [2.17, 2.17, 12.98], [0.0, 0.0, 12.98], [0.0, 0.0, 16.06], [2.17, 2.17, 16.06], [2.17, 2.17, 19.13], [0.0, 0.0, 19.13], [0.0, 0.0, 22.2], [2.17, 2.17, 22.2], [2.12, 2.18, 25.42], [-4.37, 13.0, 25.36], [-8.66, 8.67, 28.3], [-6.58, 10.8, 28.3], [2.17, 6.52, 6.9], [-0.0, 4.34, 6.88], [-0.0, 4.34, 9.77], [2.17, 6.51, 9.78], [-2.17, 2.17, 12.98], [0.0, 4.35, 12.98], [0.0, 4.35, 16.06], [-2.17, 2.17, 16.06], [-2.17, 2.17, 19.13], [0.0, 4.35, 19.13], [0.0, 4.35, 22.2], [-2.17, 2.17, 22.2], [2.16, 6.52, 25.38], [-0.01, 4.34, 25.39], [-0.05, 4.31, 28.45], [-2.18, 2.18, 28.23], [-6.33, 8.76, 49.12], [-2.08, 8.71, 49.02], [-7.87, 8.64, 47.13], [-0.52, 8.83, 47.06], [-4.28, 8.76, 47.63], [0.19, 6.49, 46.14], [0.14, 2.3, 46.11], [-4.26, 6.67, 45.87], [-4.16, 10.8, 45.87], [-1.99, 6.54, 44.53], [-6.41, 10.94, 44.54], [-2.01, 2.22, 44.54], [-6.36, 8.67, 43.18], [-2.04, 8.84, 43.16], [2.21, 4.4, 43.01], [-1.96, 4.39, 43.0], [-8.54, 8.74, 41.63], [-4.22, 4.41, 41.63], [-4.21, 8.74, 41.62], [0.16, 6.5, 40.26], [0.13, 2.32, 40.24], [-4.3, 6.57, 40.1], [-4.13, 10.9, 40.09], [-2.02, 6.56, 38.72], [-6.39, 10.93, 38.72], [-2.04, 2.22, 38.71], [-6.36, 8.67, 37.35], [-2.04, 8.84, 37.33], [2.21, 4.4, 37.19], [-1.96, 4.39, 37.17], [-8.52, 8.67, 35.85], [-4.23, 4.45, 35.84], [-4.2, 8.72, 35.82], [0.25, 6.54, 34.48], [0.04, 2.27, 34.49], [-4.32, 6.58, 34.23], [-4.11, 10.86, 34.2], [-1.95, 5.98, 33.25], [2.24, 2.83, 33.33], [-2.04, 2.29, 32.78], [2.32, 4.43, 31.37], [-2.1, 4.37, 31.3]], "relaxed_positions_A": [[-2.18, 6.52, 6.9], [-0.0, 8.68, 6.88], [-0.0, 8.69, 9.77], [-2.18, 6.51, 9.78], [-2.17, 6.52, 12.98], [-4.35, 4.35, 12.98], [-4.35, 4.35, 16.06], [-2.17, 6.52, 16.06], [-2.17, 6.52, 19.13], [-4.35, 4.35, 19.13], [-4.35, 4.35, 22.2], [-2.17, 6.52, 22.2], [-2.15, 6.51, 25.37], [-4.33, 4.36, 25.36], [-4.33, 4.34, 28.29], [-2.15, 6.56, 28.29], [-2.18, 10.86, 6.9], [-4.35, 8.68, 6.88], [-4.35, 8.69, 9.77], [-2.18, 10.86, 9.78], [-6.52, 6.52, 12.98], [-4.35, 8.69, 12.98], [-4.35, 8.69, 16.06], [-6.52, 6.52, 16.06], [-6.52, 6.52, 19.13], [-4.35, 8.69, 19.13], [-4.35, 8.69, 22.2], [-6.52, 6.52, 22.2], [-2.16, 10.85, 25.39], [-4.35, 8.69, 25.36], [-4.34, 8.68, 28.25], [-2.17, 10.86, 28.34], [2.17, 2.17, 6.9], [-4.35, 13.03, 6.88], [4.34, 4.34, 9.77], [2.17, 2.17, 9.78], [2.17, 2.17, 12.98], [0.0, 0.0, 12.98], [0.0, 0.0, 16.06], [2.17, 2.17, 16.06], [2.17, 2.17, 19.13], [0.0, 0.0, 19.13], [0.0, 0.0, 22.2], [2.17, 2.17, 22.2], [2.16, 2.17, 25.38], [-4.35, 13.02, 25.35], [-8.65, 8.68, 28.26], [-6.54, 10.82, 28.32], [2.17, 6.52, 6.9], [-0.0, 4.34, 6.88], [-0.0, 4.34, 9.77], [2.17, 6.51, 9.78], [-2.17, 2.17, 12.98], [0.0, 4.35, 12.98], [0.0, 4.35, 16.06], [-2.17, 2.17, 16.06], [-2.17, 2.17, 19.13], [0.0, 4.35, 19.13], [0.0, 4.35, 22.2], [-2.17, 2.17, 22.2], [2.17, 6.51, 25.36], [-0.0, 4.34, 25.36], [-0.02, 4.33, 28.33], [-2.17, 2.16, 28.27], [-6.34, 8.76, 49.14], [-2.09, 8.72, 49.04], [-7.88, 8.64, 47.15], [-0.53, 8.83, 47.07], [-4.29, 8.76, 47.65], [0.18, 6.49, 46.16], [0.13, 2.31, 46.12], [-4.27, 6.68, 45.89], [-4.17, 10.81, 45.89], [-2.0, 6.54, 44.55], [-6.42, 10.95, 44.56], [-2.02, 2.23, 44.55], [-6.37, 8.67, 43.19], [-2.05, 8.84, 43.17], [2.21, 4.4, 43.03], [-1.97, 4.39, 43.02], [-8.55, 8.74, 41.65], [-4.23, 4.41, 41.65], [-4.22, 8.74, 41.64], [0.15, 6.5, 40.28], [0.12, 2.33, 40.26], [-4.31, 6.57, 40.12], [-4.14, 10.91, 40.1], [-2.03, 6.57, 38.73], [-6.4, 10.93, 38.73], [-2.05, 2.23, 38.73], [-6.37, 8.67, 37.37], [-2.05, 8.84, 37.35], [2.21, 4.4, 37.2], [-1.97, 4.39, 37.19], [-8.52, 8.67, 35.84], [-4.24, 4.45, 35.82], [-4.21, 8.73, 35.82], [0.25, 6.54, 34.51], [0.03, 2.25, 34.48], [-4.31, 6.59, 34.24], [-4.13, 10.86, 34.2], [-1.93, 5.94, 33.25], [2.21, 2.87, 33.3], [-2.06, 2.3, 32.75], [2.3, 4.45, 31.34], [-2.12, 4.38, 31.28]], "largest_force_eV_per_A": 0.045}, "notes_on_the_results": {"warnings": ["Spin–orbit coupling may close or invert PbSe's gap, so its edges may be out by a few tenths of an eV.", "ZnAl₂Te₄'s bare levels, and so the dipole, are those of its partly filled plane, and may be far from a real surface's. So may the line-up, where the crystals hardly bond.", "The comparison with measurements had no search of the whole zone, and took every spin–orbit shift from r²SCAN, so it doesn't test how the edges of PbSe are found here."]}, "run_times": ["structure search with the learned potential PET-MAD and D3 (106 atoms): 169 s on 16 vCPUs (AMD EPYC).", "r²SCAN+rVV10 potentials and edges of a bulk crystal in our DFT code, 2 runs (2 to 7 atoms): 4 to 11 s each on 16 vCPUs (AMD EPYC, Intel Xeon).", "HSE06 band edges of a bulk crystal in our DFT code, 2 runs (2 to 7 atoms): 6 to 9 s each on 16 vCPUs (AMD EPYC).", "r²SCAN+rVV10 relaxation of a slab in our DFT code, 3 runs (42 to 106 atoms): 53 to 579 s each on 16 vCPUs (AMD EPYC).", "r²SCAN+rVV10 single point of a slab in our DFT code, 3 runs (42 to 106 atoms): 24 to 123 s each on 16 vCPUs (AMD EPYC).", "HSE06 band edges of PbSe, at listed points and over the zone, in our DFT code (2 atoms): 9 s on 16 vCPUs (Intel Xeon).", "HSE06 band edges of PbSe over the zone, without and with spin–orbit coupling, each started from r²SCAN, in our DFT code (2 atoms): 41 s on 16 vCPUs (Intel Xeon).", "HSE06 band edges of ZnAl₂Te₄, at listed points and over the zone, in our DFT code (7 atoms): 17 s on 16 vCPUs (AMD EPYC)."]}